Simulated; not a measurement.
{"material": "P-3m1 HfS₂(0001) on Fm-3m PbS(111)", "family": "junctions of semiconductors and insulators", "design": {"substrate": "PbS", "film": "HfS2", "fit": 1}, "method": "One abrupt interface between two stoichiometric slabs in vacuum, at 0 K, with the film strained to the substrate. Indices are on the axes of each space group's standard setting. Each crystal was relaxed beforehand in r²SCAN+rVV10 in VASP. The learned potential PET-MAD ranked its faces and endings, and with D3 chose the arrangement, and but for magnetic metals and some other magnets set the film's thinning and inner displacements and each slab's far face, which DFT holds as they are. r²SCAN+rVV10 in our DFT code (PAW, 480 eV, dipole correction) relaxed up to 6 Å on each side of the interface, and the same atoms of each slab alone, for up to three pairs of endings. The values are those of the pair with the highest work of separation less the cost of its two cuts, which is the potential's. Band edges are those of the unstrained bulk crystals in HSE06, plus any spin–orbit shift, lined up by the atoms' potentials in each slab's middle, and followed to the interface along any field there. The spin–orbit shifts of PbS are HSE06's own, on that build. They're how far the whole zone's edges move, against the mean potential, when the coupling is turned on. The spin–orbit shifts of HfS₂ are from r²SCAN in VASP.", "check_against_measurements": {"summary": "The valence offsets were compared with published measurements on 103 pairs, whatever face was measured, and the conduction offsets on 40, many of them derived from measured gaps. They were 0.91 and 0.93 eV off (root mean square). Half of the valence offsets were within 0.38 eV, but 19 missed by over 1 eV, and the worst by 3.9 eV. Sorted afterwards, those with a face that is said to be made neutral by a partly filled plane, or with a warning of a field, did no better than predicting no change, and those with a gap of over 6 eV were about 1.2 eV off. The work and the dipole are unchecked. About a fifth of the library was added after this comparison: most of its magnets, ordered alloys and semimetals, every crystal of over 24 atoms, and those with Pr, Nd or a noble gas.", "properties": {"valence offset": {"bar": "missed, with a mean error in a change of 0.92 eV, against a bar of 0.35 and 1.76 for predicting no change", "least_change_taken_as_resolved": "0.95 eV"}, "conduction offset": {"bar": "missed, with a mean error in a change of 0.70 eV, against a bar of 0.35 and 1.42 for predicting no change", "least_change_taken_as_resolved": "0.95 eV"}}}, "known_limit": "Our DFT code often warns that a k-mesh, which is shifted off Γ, lacks the crystal's symmetry. For 107 bulk crystals with that warning, the HSE06 gaps were within 0.1 eV of VASP's. Its effect on the slabs is untested.", "warnings": ["Nothing tests how far the two crystals would react in time, or whether this interface could be grown. Other faces, endings or oxygen contents can give very different values."], "caution": "Some of these results are doubtful; see the notes after them.", "substrate": {"formula": "PbS", "space_group": "Fm-3m", "lattice_lengths_A": [5.944, 5.944, 5.944], "face": "(111)", "cells_in_the_ending": 2, "outer_planes_before_relaxing": "Pb, S₂ at 1.7 Å", "on_the_relaxed_bare_face": "each element's outermost atom lies at a depth of 0.0 Å for Pb and 1.3 Å for S", "hse06_gap_eV": 0.3, "r2scan_rvv10_gap_without_spin_orbit_coupling_eV": 0.59, "spin_orbit_coupling_included": true, "bare_ionisation_energy_eV": 4.0, "bare_electron_affinity_eV": 3.7}, "film": {"formula": "HfS2", "space_group": "P-3m1", "lattice_lengths_A": [3.63, 3.63, 5.885], "face": "(0001)", "cells_in_the_ending": 1, "outer_planes_before_relaxing": "S, Hf at 1.4 Å, S at 2.9 Å", "on_the_relaxed_bare_face": "each element's outermost atom lies at a depth of 0.0 Å for S and 1.4 Å for Hf", "note": "The lattice lengths are the unstrained crystal's, and the bare levels the strained film's.", "hse06_gap_eV": 1.85, "r2scan_rvv10_gap_without_spin_orbit_coupling_eV": 1.33, "spin_orbit_coupling_included": true, "bare_ionisation_energy_eV": 6.84, "bare_electron_affinity_eV": 4.99}, "fit": "8 cells of HfS₂(0001) on 6 of PbS(111), with [11-20] along [1-21], in 91.8 Å² and 180 atoms; the film is strained by +0.3% and +0.3% in the plane and +0.0% along its normal", "values": {"valence_offset_eV": -1.76, "conduction_offset_eV": -0.22, "work_of_separation_J_per_m2": 0.23, "shortest_distance_across_A": 3.14, "interface_dipole_eV": 1.07, "alignment": "staggered (type II), with the lower conduction edge in HfS₂ and the higher valence edge in PbS"}, "standard_errors": {"valence_offset_eV": 0.2, "conduction_offset_eV": 0.2, "interface_dipole_eV": 0.2}, "definitions": {"valence_offset_eV": "The film's valence edge less the substrate's.", "conduction_offset_eV": "The film's conduction edge less the substrate's.", "work_of_separation_J_per_m2": "The energy to part the interface into two relaxed slabs, with the film still strained.", "shortest_distance_across_A": "The shortest distance between an atom of the substrate and one of the film.", "interface_dipole_eV": "How far joining raises the film's levels against the substrate's, from where a common vacuum level puts them.", "standard_errors": "Rough allowances for tied endings, a field in a slab, charge in r²SCAN's bands or a semimetal's gap on the k-mesh. They aren't statistical, and leave out the method's own error."}, "search": ["the learned potential PET-MAD, with D3's dispersion, relaxed 32 placings, and has a work of separation of 0.39 J/m² for this one", "PbS(111) is made neutral by a partly filled outer plane, and ends, before relaxing and in 2 cells of its face, in Pb, S₂ at 1.7 Å", "HfS₂ ends, before relaxing and in one cell of its face, in S, Hf at 1.4 Å, S at 2.9 Å"], "other_endings": [], "bonding": "shortest distance across 3.14 Å (S–Pb, the film's atom first); contacts within 1.17 times their covalent radii and 0.7 Å of both atoms' shortest: none", "structure": {"cell_A": [[0.0, 7.28, 0.0], [-12.61, 0.0, 0.0], [0.0, 0.0, 60.48]], "symbols": "Pb S S Pb Pb S S Pb Pb S S Pb Pb S S Pb Pb S S Pb Pb S S Pb Pb S S Pb Pb S S Pb Pb S S Pb Pb S S Pb Pb S S Pb Pb S S Pb Pb S S Pb Pb S S Pb Pb S S Pb Pb S S Pb Pb S S Pb Pb S S Pb Pb S S Pb Pb S S Pb Pb S S Pb S Hf S S Hf S S Hf S S Hf S S Hf S S Hf S S Hf S S Hf S S Hf S S Hf S S Hf S S Hf S S Hf S S Hf S S Hf S S Hf S S Hf S S Hf S S Hf S S Hf S S Hf S S Hf S S Hf S S Hf S S Hf S S Hf S S Hf S S Hf S S Hf S S Hf S S Hf S S Hf S", "substrate_atoms": 84, "positions_from_the_learned_potential_A": [[-6.3, 6.24, 6.88], [-8.41, 5.03, 8.19], [-6.31, 1.09, 8.4], [-8.41, 0.05, 10.03], [-6.3, 3.64, 10.03], [-6.31, 5.99, 11.8], [-8.41, 2.51, 11.7], [-6.3, 1.21, 13.48], [-8.41, 4.85, 13.48], [-8.41, 0.0, 15.2], [-6.3, 3.64, 15.2], [-8.41, 2.43, 16.91], [-6.3, 6.07, 16.91], [-6.3, 1.21, 18.63], [-8.41, 4.85, 18.63], [-6.3, 3.64, 20.34], [-8.41, 0.0, 20.34], [-8.41, 2.43, 22.06], [-6.3, 6.07, 22.06], [-8.41, 4.85, 23.78], [-6.3, 1.21, 23.78], [-6.3, 3.7, 25.39], [-8.43, 7.23, 25.47], [-6.32, 6.1, 27.27], [-8.4, 2.38, 27.22], [-8.39, 4.69, 29.04], [-6.31, 1.3, 28.81], [-6.27, 3.49, 30.36], [-2.1, 6.24, 6.88], [-4.2, 5.03, 8.19], [-2.11, 1.09, 8.4], [-4.21, 0.05, 10.03], [-2.1, 3.64, 10.03], [-2.1, 5.99, 11.8], [-4.2, 2.51, 11.7], [-2.1, 1.21, 13.48], [-4.2, 4.85, 13.48], [-4.2, 0.0, 15.2], [-2.1, 3.64, 15.2], [-4.2, 2.43, 16.91], [-2.1, 6.07, 16.91], [-2.1, 1.21, 18.63], [-4.2, 4.85, 18.63], [-2.1, 3.64, 20.34], [-4.2, 0.0, 20.34], [-4.2, 2.43, 22.06], [-2.1, 6.07, 22.06], [-4.2, 4.85, 23.78], [-2.1, 1.21, 23.78], [-2.1, 3.72, 25.4], [-4.19, 7.2, 25.5], [-2.1, 6.13, 27.23], [-4.21, 2.39, 27.21], [-4.27, 4.77, 28.87], [-2.1, 1.34, 28.83], [-2.14, 3.6, 30.24], [-10.5, 6.24, 6.88], [-12.61, 5.03, 8.19], [-10.51, 1.09, 8.4], [-0.0, 0.05, 10.03], [-10.5, 3.64, 10.03], [-10.51, 5.99, 11.8], [-12.61, 2.51, 11.7], [-10.51, 1.21, 13.48], [-12.61, 4.85, 13.48], [0.0, 0.0, 15.2], [-10.51, 3.64, 15.2], [0.0, 2.43, 16.91], [-10.51, 6.07, 16.91], [-10.51, 1.21, 18.63], [-12.61, 4.85, 18.63], [-10.51, 3.64, 20.34], [0.0, 0.0, 20.34], [0.0, 2.43, 22.06], [-10.51, 6.07, 22.06], [0.0, 4.85, 23.78], [-10.51, 1.21, 23.78], [-10.51, 3.69, 25.39], [-12.6, 7.21, 25.5], [-10.51, 6.1, 27.27], [-12.6, 2.39, 27.22], [-12.55, 4.71, 29.01], [-10.51, 1.27, 28.77], [-10.48, 3.42, 30.38], [-5.84, 6.83, 53.6], [-6.89, 5.0, 52.17], [-4.79, 5.01, 50.74], [-5.84, 6.83, 47.73], [-6.89, 5.01, 46.3], [-4.79, 5.01, 44.87], [-5.84, 6.83, 41.85], [-6.89, 5.01, 40.42], [-4.79, 5.01, 38.99], [-5.83, 6.83, 35.96], [-6.89, 5.02, 34.57], [-4.78, 4.99, 33.11], [-2.69, 5.01, 53.6], [-3.74, 3.18, 52.17], [-1.64, 3.19, 50.74], [-2.69, 5.01, 47.73], [-3.74, 3.19, 46.3], [-1.64, 3.19, 44.87], [-2.69, 5.01, 41.85], [-3.74, 3.19, 40.42], [-1.64, 3.19, 38.99], [-2.71, 5.02, 36.0], [-3.76, 3.18, 34.62], [-1.61, 3.17, 33.22], [-5.84, 3.19, 53.6], [-6.89, 1.36, 52.17], [-4.79, 1.37, 50.74], [-5.84, 3.19, 47.73], [-6.89, 1.37, 46.3], [-4.79, 1.37, 44.87], [-5.84, 3.19, 41.85], [-6.89, 1.37, 40.42], [-4.79, 1.37, 38.99], [-5.87, 3.18, 35.98], [-6.89, 1.35, 34.55], [-4.78, 1.39, 33.09], [-2.69, 1.37, 53.6], [-3.74, 6.82, 52.17], [-1.64, 6.83, 50.74], [-2.69, 1.37, 47.73], [-3.74, 6.83, 46.3], [-1.64, 6.83, 44.87], [-2.69, 1.37, 41.85], [-3.74, 6.83, 40.42], [-1.64, 6.83, 38.99], [-2.7, 1.35, 36.0], [-3.72, 6.83, 34.54], [-1.61, 6.82, 33.14], [-12.15, 6.83, 53.6], [-0.59, 5.0, 52.17], [-11.1, 5.01, 50.74], [-12.14, 6.83, 47.73], [-0.58, 5.01, 46.3], [-11.1, 5.01, 44.87], [-12.14, 6.83, 41.85], [-0.58, 5.01, 40.42], [-11.1, 5.01, 38.99], [-12.11, 6.83, 36.03], [-0.59, 5.02, 34.64], [-11.11, 5.0, 33.17], [-8.99, 5.01, 53.6], [-10.05, 3.18, 52.17], [-7.95, 3.19, 50.74], [-8.99, 5.01, 47.73], [-10.04, 3.19, 46.3], [-7.94, 3.19, 44.87], [-8.99, 5.01, 41.85], [-10.04, 3.19, 40.42], [-7.94, 3.19, 38.99], [-8.97, 5.02, 36.0], [-10.06, 3.19, 34.65], [-7.98, 3.19, 33.12], [-12.15, 3.19, 53.6], [-0.59, 1.36, 52.17], [-11.1, 1.37, 50.74], [-12.14, 3.19, 47.73], [-0.58, 1.37, 46.3], [-11.1, 1.37, 44.87], [-12.14, 3.19, 41.85], [-0.58, 1.37, 40.42], [-11.1, 1.37, 38.99], [-12.15, 3.18, 36.04], [-0.57, 1.34, 34.63], [-11.1, 1.39, 33.15], [-8.99, 1.37, 53.6], [-10.05, 6.82, 52.17], [-7.95, 6.83, 50.74], [-8.99, 1.37, 47.73], [-10.04, 6.83, 46.3], [-7.94, 6.83, 44.87], [-8.99, 1.37, 41.85], [-10.04, 6.83, 40.42], [-7.94, 6.83, 38.99], [-8.97, 1.36, 36.0], [-10.02, 6.83, 34.57], [-7.94, 6.82, 33.09]], "relaxed_positions_A": [[-6.3, 6.24, 6.88], [-8.41, 5.03, 8.19], [-6.31, 1.09, 8.4], [-8.41, 0.05, 10.03], [-6.3, 3.64, 10.03], [-6.31, 5.99, 11.8], [-8.41, 2.51, 11.7], [-6.3, 1.21, 13.48], [-8.41, 4.85, 13.48], [-8.41, 0.0, 15.2], [-6.3, 3.64, 15.2], [-8.41, 2.43, 16.91], [-6.3, 6.07, 16.91], [-6.3, 1.21, 18.63], [-8.41, 4.85, 18.63], [-6.3, 3.64, 20.34], [-8.41, 0.0, 20.34], [-8.41, 2.43, 22.06], [-6.3, 6.07, 22.06], [-8.41, 4.85, 23.78], [-6.3, 1.21, 23.78], [-6.31, 3.71, 25.41], [-8.42, 7.23, 25.49], [-6.32, 6.09, 27.19], [-8.4, 2.36, 27.2], [-8.39, 4.72, 29.01], [-6.3, 1.28, 28.8], [-6.26, 3.5, 30.28], [-2.1, 6.24, 6.88], [-4.2, 5.03, 8.19], [-2.11, 1.09, 8.4], [-4.21, 0.05, 10.03], [-2.1, 3.64, 10.03], [-2.1, 5.99, 11.8], [-4.2, 2.51, 11.7], [-2.1, 1.21, 13.48], [-4.2, 4.85, 13.48], [-4.2, 0.0, 15.2], [-2.1, 3.64, 15.2], [-4.2, 2.43, 16.91], [-2.1, 6.07, 16.91], [-2.1, 1.21, 18.63], [-4.2, 4.85, 18.63], [-2.1, 3.64, 20.34], [-4.2, 0.0, 20.34], [-4.2, 2.43, 22.06], [-2.1, 6.07, 22.06], [-4.2, 4.85, 23.78], [-2.1, 1.21, 23.78], [-2.1, 3.72, 25.43], [-4.2, 7.21, 25.51], [-2.1, 6.11, 27.18], [-4.21, 2.37, 27.19], [-4.26, 4.8, 28.86], [-2.11, 1.32, 28.82], [-2.14, 3.6, 30.18], [-10.5, 6.24, 6.88], [-12.61, 5.03, 8.19], [-10.51, 1.09, 8.4], [-0.0, 0.05, 10.03], [-10.5, 3.64, 10.03], [-10.51, 5.99, 11.8], [-12.61, 2.51, 11.7], [-10.51, 1.21, 13.48], [-12.61, 4.85, 13.48], [0.0, 0.0, 15.2], [-10.51, 3.64, 15.2], [0.0, 2.43, 16.91], [-10.51, 6.07, 16.91], [-10.51, 1.21, 18.63], [-12.61, 4.85, 18.63], [-10.51, 3.64, 20.34], [0.0, 0.0, 20.34], [0.0, 2.43, 22.06], [-10.51, 6.07, 22.06], [0.0, 4.85, 23.78], [-10.51, 1.21, 23.78], [-10.51, 3.7, 25.42], [-12.6, 7.22, 25.51], [-10.5, 6.08, 27.2], [-12.6, 2.37, 27.21], [-12.56, 4.74, 28.97], [-10.5, 1.26, 28.78], [-10.48, 3.45, 30.29], [-5.84, 6.82, 53.68], [-6.89, 5.0, 52.25], [-4.79, 5.0, 50.82], [-5.84, 6.83, 47.81], [-6.89, 5.01, 46.38], [-4.79, 5.01, 44.95], [-5.84, 6.83, 41.93], [-6.89, 5.01, 40.5], [-4.79, 5.01, 39.06], [-5.84, 6.83, 36.01], [-6.89, 5.02, 34.6], [-4.78, 4.99, 33.15], [-2.69, 5.0, 53.68], [-3.74, 3.18, 52.25], [-1.64, 3.18, 50.82], [-2.69, 5.01, 47.81], [-3.74, 3.19, 46.38], [-1.64, 3.19, 44.95], [-2.69, 5.01, 41.93], [-3.74, 3.19, 40.5], [-1.64, 3.19, 39.06], [-2.72, 5.02, 36.06], [-3.75, 3.18, 34.65], [-1.61, 3.18, 33.25], [-5.84, 3.18, 53.68], [-6.89, 1.36, 52.25], [-4.79, 1.36, 50.82], [-5.84, 3.19, 47.81], [-6.89, 1.37, 46.38], [-4.79, 1.37, 44.95], [-5.84, 3.19, 41.93], [-6.89, 1.37, 40.5], [-4.79, 1.37, 39.06], [-5.87, 3.18, 36.03], [-6.89, 1.36, 34.58], [-4.78, 1.39, 33.14], [-2.69, 1.36, 53.68], [-3.74, 6.82, 52.25], [-1.64, 6.82, 50.82], [-2.69, 1.37, 47.81], [-3.74, 6.83, 46.38], [-1.64, 6.83, 44.95], [-2.69, 1.37, 41.93], [-3.74, 6.83, 40.5], [-1.64, 6.83, 39.06], [-2.71, 1.35, 36.05], [-3.73, 6.83, 34.57], [-1.6, 6.82, 33.19], [-12.15, 6.82, 53.68], [-0.59, 5.0, 52.25], [-11.1, 5.0, 50.82], [-12.15, 6.83, 47.81], [-0.58, 5.01, 46.38], [-11.1, 5.01, 44.95], [-12.15, 6.83, 41.93], [-0.58, 5.01, 40.5], [-11.1, 5.01, 39.06], [-12.12, 6.83, 36.09], [-0.59, 5.02, 34.68], [-11.11, 5.0, 33.22], [-8.99, 5.0, 53.68], [-10.05, 3.18, 52.25], [-7.95, 3.18, 50.82], [-8.99, 5.01, 47.81], [-10.04, 3.19, 46.38], [-7.94, 3.19, 44.95], [-8.99, 5.01, 41.93], [-10.04, 3.19, 40.5], [-7.94, 3.19, 39.06], [-8.98, 5.02, 36.05], [-10.05, 3.19, 34.68], [-7.97, 3.19, 33.16], [-12.15, 3.18, 53.68], [-0.59, 1.36, 52.25], [-11.1, 1.36, 50.82], [-12.15, 3.19, 47.81], [-0.58, 1.37, 46.38], [-11.1, 1.37, 44.95], [-12.15, 3.19, 41.93], [-0.58, 1.37, 40.5], [-11.1, 1.37, 39.06], [-12.14, 3.18, 36.1], [-0.58, 1.35, 34.66], [-11.1, 1.38, 33.2], [-8.99, 1.36, 53.68], [-10.05, 6.82, 52.25], [-7.95, 6.82, 50.82], [-8.99, 1.37, 47.81], [-10.04, 6.83, 46.38], [-7.94, 6.83, 44.95], [-8.99, 1.37, 41.93], [-10.04, 6.83, 40.5], [-7.94, 6.83, 39.06], [-8.97, 1.36, 36.05], [-10.03, 6.83, 34.61], [-7.95, 6.82, 33.14]], "largest_force_eV_per_A": 0.012}, "notes_on_the_results": {"warnings": ["PbS's bare levels, and so the dipole, are those of its partly filled plane, and may be far from a real surface's. So may the line-up, where the crystals hardly bond.", "Spin–orbit coupling may close or invert PbS's gap, so its edges may be out by a few tenths of an eV.", "In r²SCAN's narrower gaps the two crystals' bands overlap, so charge that passes between them may make the offsets too small.", "The comparison with measurements had no search of the whole zone, and took every spin–orbit shift from r²SCAN, so it doesn't test how the edges of PbS are found here."]}, "run_times": ["structure search with the learned potential PET-MAD and D3 (180 atoms): 247 s on 16 vCPUs (AMD EPYC).", "r²SCAN+rVV10 potentials and edges of a bulk crystal in our DFT code, 2 runs (2 to 3 atoms): 5 s each on 16 vCPUs (AMD EPYC).", "HSE06 band edges of a bulk crystal in our DFT code, 2 runs (2 to 3 atoms): 8 s each on 16 vCPUs (AMD EPYC).", "r²SCAN+rVV10 relaxation of a slab in our DFT code, 3 runs (84 to 180 atoms): 59 to 721 s each on 16 vCPUs (AMD EPYC, Intel Xeon).", "r²SCAN+rVV10 single point of a slab in our DFT code, 3 runs (84 to 180 atoms): 52 to 338 s each on 16 vCPUs (AMD EPYC).", "HSE06 band edges of PbS, at listed points and over the zone, in our DFT code (2 atoms): 9 s on 16 vCPUs (AMD EPYC).", "HSE06 band edges of PbS over the zone, without and with spin–orbit coupling, each started from r²SCAN, in our DFT code (2 atoms): 54 s on 16 vCPUs (Intel Xeon).", "HSE06 band edges of HfS₂, at listed points and over the zone, in our DFT code (3 atoms): 14 s on 16 vCPUs (AMD EPYC)."]}